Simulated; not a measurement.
{"formula": "Ba3PoSe2", "space_group": "P-3m1", "property": "band gap", "method": {"name": "HSE06, without phonons or spin–orbit coupling, but for the values that name the coupling", "program": "dft", "known_error": "We have no test against measurement on compounds of Po or At, and in our tests on 56 of Tl, Pb or Bi, HSE06 without spin–orbit coupling missed the measured gap by 0.5 eV on average, and was usually too wide."}, "notes": ["The change that spin–orbit coupling makes to the gap is from HSE06 made self-consistent with it.", "In our tests on 16 gaps under 4 eV, HSE06 with the coupling was 0.2 eV narrower than measured on average, and it can be 1 eV narrower in an ionic crystal.", "The remaining notes are on the crystal's structure and ground state.", "Nearly all the compounds of Po from which the hull is built are copies of like elements' compounds, so a missing competing phase is likelier than usual."], "values": {"band_gap_eV": 2.08, "gap_type": "indirect", "valence_top_at": "Γ", "conduction_bottom_at": "M", "least_direct_gap_eV": 2.47, "least_direct_gap_at": "M", "band_gap_with_spin_orbit_eV": 1.41, "least_direct_gap_with_spin_orbit_eV": 2.03}, "structure": {"cell": {"a": 4.789, "c": 11.789}, "sites": [["Ba", "1a", 0, 0, 0], ["Ba", "2d", "1/3", "2/3", 0.3155], ["Po", "1b", 0, 0, 0.5], ["Se", "2d", "1/3", "2/3", 0.842]], "relaxed_in": "r²SCAN+rVV10", "starting_structure": "a guess, made by putting other elements into another crystal's structure, with its cell estimated from like compounds, by learned potentials and a fit to DFT's volumes"}, "ground_state": {"method": "r²SCAN+rVV10", "program": "dft", "energy_above_hull_meV_per_atom": 18, "band_gap_eV": 1.69, "band_gap_with_spin_orbit_eV": 1.09, "magnetic_order": "none"}, "run_times": {"this_property": ["HSE06 single point with band energies (6 atoms, 50 k-points, bands at 2 k-points): 30 s on 16 vCPUs (Intel Xeon).", "HSE06 single point (6 atoms, 36 k-points): 11 s on 16 vCPUs (Intel Xeon).", "HSE06+SOC single point (6 atoms, 36 k-points): 1.8 min on 16 vCPUs (Intel Xeon).", "Together these used 40 vCPU-minutes."]}}